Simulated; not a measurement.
{"series": "Selective deposition: Ta(NMe₂)₅ [pentakis(dimethylamido)tantalum] on a layer of each inhibitor on methylated amorphous SiO₂ (a model of SiOCH), with 2.8 Si–CH₃ and 1.4 OH per nm²", "what_changes": "the inhibitor", "about": "These values are gathered from the members' own records, and the series may have further members that aren't given here. A pair of members is compared in the methods that have both. The methods disagree on it if two put it in opposite orders, each by more than any stated margin, and it's otherwise too close to tell if one is within that margin. Signs are counted likewise. A percentage is null where the mean size is within the margin. Agreement between methods doesn't show that they're right.", "quantities": [{"quantity": "the whole precursor's adsorption energy on the full layer, in eV", "methods_and_checks": ["Plane-wave PAW DFT on slabs in the DFT code. Learned potentials proposed the structures, r²SCAN+rVV10 converged them, and any other method is a single point on those. Energies have no zero-point terms. Each member has the fastest of its searched reactions, by transition-state theory at 250 °C and 10 Pa, so the sort can change along the series. A product can fall back until its by-product leaves, or until a further step uses it up, which is assumed to take a second. An H atom that splits off an arriving molecule on a metal is assumed not to return. The layer is one packing in a small periodic cell, on an ideal slab, and a missing molecule repeats in every cell. A real layer has a range of gaps, and boundaries and dirt, and can spread aside to make room. A co-reactant can also change it, as by hydrolysing a silane's remaining ligands. So these numbers don't say whether a real film grows. No barrier in a layer has been checked against a measurement. Forty cases on layers were searched again, from another seed and with twice the effort. In r²SCAN+rVV10, 76 bound states moved by 0.06 eV on average (5% of the binding), and three were lower by 0.2 to 0.9 eV. 126 reactions' tops moved by 0.15 eV (13% of their mean distance from the gas's level): 12 were lower by 0.2 to 1.3 eV, and 14 higher by 0.2 to 1.0. So the fastest rate at 250 °C moved over a hundredfold on 17 of 75 faces. Both searches share their potentials and their rules for sites, and can miss the same path. These are calculated steps on ideal slabs, and no forecast of whether or where a film grows, even where the methods agree. A rule that we built on such steps called 22 of 50 published cases of selective deposition rightly (44%), where always saying “no selectivity” gets 25."], "members": [{"member": "AcOH [acetic acid]", "r²SCAN+rVV10": -0.64, "rev-vdW-DF2": -0.57, "optB88-vdW": -0.93, "HSE06-D3(BJ)": -0.77, "ωB97M-V": -0.75}, {"member": "SiMe₂(NMe₂)₂ [bis(dimethylamino)dimethylsilane]", "r²SCAN+rVV10": -0.74, "rev-vdW-DF2": -0.66, "optB88-vdW": -1.04, "HSE06-D3(BJ)": -0.84, "ωB97M-V": -0.85}, {"member": "SiMe₃(NMe₂) [(dimethylamino)trimethylsilane]", "r²SCAN+rVV10": -0.79, "rev-vdW-DF2": -0.69, "optB88-vdW": -1.11, "HSE06-D3(BJ)": -0.9, "ωB97M-V": -0.93}], "agreement": {"margin": 0.1, "all methods": {"on_each_member's_sign": {"agree": 3, "disagree": 0}, "on_each_pair's_order": {"agree": 1, "disagree": 0, "too_close_to_tell": 2}}, "rev-vdW-DF2 against r²SCAN+rVV10": {"on_each_member's_sign": {"agree": 3, "disagree": 0}, "on_each_pair's_order": {"agree": 1, "disagree": 0, "too_close_to_tell": 2}, "mean_difference": 0.0833, "mean_absolute_difference_as_percent_of_the_mean_size": 11.5, "mean_absolute_difference_in_changes_between_members_as_percent_of_their_mean_size": 20.0}, "optB88-vdW against r²SCAN+rVV10": {"on_each_member's_sign": {"agree": 3, "disagree": 0}, "on_each_pair's_order": {"agree": 1, "disagree": 0, "too_close_to_tell": 2}, "mean_difference": -0.303, "mean_absolute_difference_as_percent_of_the_mean_size": 41.9, "mean_absolute_difference_in_changes_between_members_as_percent_of_their_mean_size": 20.0}, "HSE06-D3(BJ) against r²SCAN+rVV10": {"on_each_member's_sign": {"agree": 3, "disagree": 0}, "on_each_pair's_order": {"agree": 1, "disagree": 0, "too_close_to_tell": 2}, "mean_difference": -0.113, "mean_absolute_difference_as_percent_of_the_mean_size": 15.7, "mean_absolute_difference_in_changes_between_members_as_percent_of_their_mean_size": 20.0}, "ωB97M-V against r²SCAN+rVV10": {"on_each_member's_sign": {"agree": 3, "disagree": 0}, "on_each_pair's_order": {"agree": 1, "disagree": 0, "too_close_to_tell": 2}, "mean_difference": -0.12, "mean_absolute_difference_as_percent_of_the_mean_size": 16.6, "mean_absolute_difference_in_changes_between_members_as_percent_of_their_mean_size": 20.0}}}, {"quantity": "the energy of the fastest reaction's top on the full layer, from the reactants, in eV", "methods_and_checks": ["Plane-wave PAW DFT on slabs in the DFT code. Learned potentials proposed the structures, r²SCAN+rVV10 converged them, and any other method is a single point on those. Energies have no zero-point terms. Each member has the fastest of its searched reactions, by transition-state theory at 250 °C and 10 Pa, so the sort can change along the series. A product can fall back until its by-product leaves, or until a further step uses it up, which is assumed to take a second. An H atom that splits off an arriving molecule on a metal is assumed not to return. The layer is one packing in a small periodic cell, on an ideal slab, and a missing molecule repeats in every cell. A real layer has a range of gaps, and boundaries and dirt, and can spread aside to make room. A co-reactant can also change it, as by hydrolysing a silane's remaining ligands. So these numbers don't say whether a real film grows. No barrier in a layer has been checked against a measurement. Forty cases on layers were searched again, from another seed and with twice the effort. In r²SCAN+rVV10, 76 bound states moved by 0.06 eV on average (5% of the binding), and three were lower by 0.2 to 0.9 eV. 126 reactions' tops moved by 0.15 eV (13% of their mean distance from the gas's level): 12 were lower by 0.2 to 1.3 eV, and 14 higher by 0.2 to 1.0. So the fastest rate at 250 °C moved over a hundredfold on 17 of 75 faces. Both searches share their potentials and their rules for sites, and can miss the same path. These are calculated steps on ideal slabs, and no forecast of whether or where a film grows, even where the methods agree. A rule that we built on such steps called 22 of 50 published cases of selective deposition rightly (44%), where always saying “no selectivity” gets 25."], "members": [{"member": "AcOH [acetic acid]", "note": "O–H* + Ta(NMe₂)₅ → O–Ta(NMe₂)₄* + HNMe₂.", "r²SCAN+rVV10": 0.3, "rev-vdW-DF2": 0.31, "optB88-vdW": -0.05, "HSE06-D3(BJ)": 0.19, "ωB97M-V": 0.27}, {"member": "SiMe₂(NMe₂)₂ [bis(dimethylamino)dimethylsilane]", "note": "O–H* + Ta(NMe₂)₅ → O–Ta(NMe₂)₄* + HNMe₂. Its top is a constrained structure, and no saddle.", "r²SCAN+rVV10": 0.34, "rev-vdW-DF2": 0.48, "optB88-vdW": 0.03, "HSE06-D3(BJ)": 0.34, "ωB97M-V": 0.24}, {"member": "SiMe₃(NMe₂) [(dimethylamino)trimethylsilane]", "note": "O–H* + Ta(NMe₂)₅ → O–Ta(NMe₂)₄* + HNMe₂.", "r²SCAN+rVV10": 0.16, "rev-vdW-DF2": 0.23, "optB88-vdW": -0.21, "HSE06-D3(BJ)": 0.11, "ωB97M-V": 0.11}], "agreement": {"margin": 0.1, "all methods": {"on_each_member's_sign": {"agree": 0, "disagree": 1, "too_close_to_tell": 2}, "on_each_pair's_order": {"agree": 1, "disagree": 0, "too_close_to_tell": 2}}, "rev-vdW-DF2 against r²SCAN+rVV10": {"on_each_member's_sign": {"agree": 3, "disagree": 0}, "on_each_pair's_order": {"agree": 1, "disagree": 0, "too_close_to_tell": 2}, "mean_difference": 0.0733, "mean_absolute_difference_as_percent_of_the_mean_size": 27.5, "mean_absolute_difference_in_changes_between_members_as_percent_of_their_mean_size": 72.2}, "optB88-vdW against r²SCAN+rVV10": {"on_each_member's_sign": {"agree": 0, "disagree": 1, "too_close_to_tell": 2}, "on_each_pair's_order": {"agree": 2, "disagree": 0, "too_close_to_tell": 1}, "mean_difference": -0.343, "mean_absolute_difference_as_percent_of_the_mean_size": 128.8, "mean_absolute_difference_in_changes_between_members_as_percent_of_their_mean_size": 33.3}, "HSE06-D3(BJ) against r²SCAN+rVV10": {"on_each_member's_sign": {"agree": 3, "disagree": 0}, "on_each_pair's_order": {"agree": 1, "disagree": 0, "too_close_to_tell": 2}, "mean_difference": -0.0533, "mean_absolute_difference_as_percent_of_the_mean_size": 20.0, "mean_absolute_difference_in_changes_between_members_as_percent_of_their_mean_size": 61.1}, "ωB97M-V against r²SCAN+rVV10": {"on_each_member's_sign": {"agree": 3, "disagree": 0}, "on_each_pair's_order": {"agree": 2, "disagree": 0, "too_close_to_tell": 1}, "mean_difference": -0.06, "mean_absolute_difference_as_percent_of_the_mean_size": 22.5, "mean_absolute_difference_in_changes_between_members_as_percent_of_their_mean_size": 38.9}}}]}